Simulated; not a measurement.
{"film": "amorphous In–Ga oxide (In:Ga = 2:1)", "defect": "one added O", "series": "Added O atoms in amorphous In–Ga oxide (In:Ga = 2:1), from site to site", "method": "Plane-wave PAW DFT in our DFT code, at the one k-point (¼, ¼, ¼) and at the film's own fixed lattice. r²SCAN found the structures, with the middle of a smooth cutoff at 330 eV in the searches and then at 540 eV. HSE06, DD-PBE0 and HISS are single points at those structures, at 510 eV. DD-PBE0 has 1/ε∞ = 0.259 of exact exchange, by the film's calculated ε∞, and HISS is a double range-separated hybrid. An even number of electrons was relaxed without spin, and then tested for a lower magnetic state in r²SCAN, but in the hybrids only at a peroxide's saddles with a narrow gap. \"HSE06, relaxed\" is no single point, but has each structure converged again in HSE06. At each charge DFT relaxed starting structures about the site. Where a first round of those gave a form of the wanted sort, with an even number of electrons, a learned potential proposed more. The lowest form of that sort was taken, which needn't be the lowest in the cell. Where hops were searched, it then settled, step by step, into any lower minimum that it reaches with its charge kept, either over less than 0.2 eV or, if that minimum is no hop away, by a way no higher than its lowest hop. The film wasn't annealed about it. At −2 the added O is an oxide ion like the rest, and is taken to be the one that is left over when all O are matched to the perfect film's sites by the least movement. At 0 two O are bonded, as a peroxide. The first starts lay within about 3.5 Å of the chosen O, and were followed wherever they relaxed to. The charge −1, which has one hole within 4.2 Å of the added O, was searched from their forms. A single hole counts as trapped if two atoms have at least 0.45 of its spin in r²SCAN, by Hirshfeld's moments. r²SCAN tends to spread a hole, and to distort the film too little about it. It may find none where a hybrid would, and the hybrids' single points may bind one too weakly. That, or a missed form, would make the correlation energy U too low. So a hole was also relaxed in HSE06 directly, with the metals pushed back from one O near the defect, and the spin set there. It began from r²SCAN's lowest minimum, or from the form with no hole, and r²SCAN's starts may include its result. In \"HSE06, relaxed\", levels and comparisons between sites take the lower of the two forms, unless that hole went over 4.2 Å away. Where it's over 0.1 eV the lower, those comparisons leave out the other methods' values that involve this charge, as a film's means always do. They leave out those values in every method where HSE06's hole didn't stay at the defect, and r²SCAN's lies over 0.2 eV above one that spread or went elsewhere. A hop moves the defect by over 1.5 Å, or changes which anions are bonded to each other. It keeps its charge all the way, and in r²SCAN has a barrier back of at least 0.15 eV. Ways on which the charge leaves for a band weren't aimed at, and don't count. An oxide ion often moves by pushing on the next, so any O within 3 Å of it may make that move. But where the spare's own place moves no more than 1.5 Å, it's called a rearrangement, and isn't ranked among the ion's hops. A peroxide's paths were searched without spin, so a lower one on which its two holes part would be missed. A hop's barrier is r²SCAN's highest saddle over the start, with no zero-point energy or correction for images. Where it has several, those within 0.1 eV of that one were tested too, and some lower ones, as where its prefactor is large. So was every saddle at which a peroxide's bond is over 1.6 Å long, or shared with a third O, as the hybrids raise those. Its rate adds the waiting time over any of them that lengthens the wait by a quarter or more in some method. An untested one may still be the slowest. A rate is along that one way, and counts no time in any minimum but the start. A hop's end may fall further. A single hop may be undone, so these aren't the activation energies of diffusion. Climbing-image nudged elastic bands (NEBs) ran towards the likeliest neighbouring minima. A saddle was sought at each hump, and any that converged was relaxed down both sides, until saddles, or NEBs with no hump, joined the two ends, or a few rounds had run. The lowest hops found are given, with each sort of end in turn. Rates are from harmonic transition-state theory with quantum modes and no thermal expansion, times Skodje and Truhlar's tunnelling factor for a parabolic barrier. A prefactor is one saddle's rate divided by exp(−barrier/kT), so it includes the zero-point energy, which the barrier leaves out. Every method's rate has r²SCAN's prefactor, in which any other mode within 15 cm⁻¹ of zero counts as 15. The modes are the whole cell's, at the lower cutoff. Structures and charges are r²SCAN's. A way that was still unjoined after a few rounds of NEBs was dropped, unless those put it under every joined hop, in which case more were run. In, Ga and Zn count as bonded to O, F or N within 2.65, 2.35 and 2.5 Å, and to Cl within 0.35 more. Two anions are bonded within 2.1 Å, or 2.3 with Cl. A metal's count of O leaves out an added O₂. Its bond to O is broken or made if it passes that length by 0.15 Å on both sides.", "film's_making": "The film is modelled by 8 cubic, periodic and stoichiometric cells of 180 atoms, with no surface and no hydrogen of their own. A learned potential cooled each from a melt, at 10 K/ps from 1,900 to 700 K, at no pressure. r²SCAN relaxed the cells to zero pressure, though a cube keeps a shear stress of about 1 GPa, and aged them: it put a vacancy (neutral, and +2) or a proton at each O, or a hydride beside each metal atom, relaxed, undid that and relaxed again, and kept any form that was over 0.04 eV lower with no O–O or metal–metal bond. A wider search can still find lower ones. A sputtered or ALD film isn't made so, and its structure may differ.", "known_errors": "At 14 sites of seven such defects in two compositions, r²SCAN's search was repeated with about twice the starts and paths. Two, of F and Cl in an O's place, found lower starts and hadn't ended. Of the others' 14 lowest barriers, eight stayed within 0.05 eV, and six fell, by 3 to 23%, so a lower hop is often missed. Converged again in cells four times as large, in r²SCAN at the lower cutoff, 13 barriers moved by 0.06 eV (root mean square; 4% of their mean), and one of them by about 20%. Another, which moves 26 atoms, didn't converge there. At the same structures, 94 r²SCAN barriers, none of them O₂'s, differed in VASP by 0.05 eV (root mean square; 4% of their mean), and the oxide ion's by 9%. Against the RPA at the same structures, 131 barriers of F, Cl, N₂ and the oxide ion differed by 8% in r²SCAN, 4% in HSE06, 5% in DD-PBE0 and 14% in HISS (root mean squares, over their mean of 1.3 eV). But 31 of a peroxide were on average 5% under the RPA's in r²SCAN, and 28% over it in HSE06, 33% in DD-PBE0 and 55% in HISS. These defects' prefactors weren't tested, and nor was the harmonic approximation.", "lab_check": "We know of no measured barrier or rate that is surely this defect's, so these values are unchecked.", "cell": {"atoms": "In48 Ga24 O108", "side_Å": 13.28, "film's_density_g/cm³": 6.44}, "site": "cell 6, site 78, an O that was chosen at random, apart from its cell's others", "charges": [{"charge": "−2", "start": {"it_is": "an oxide ion", "its_anions": [{"atom": "O", "its_metals_(and_how_many_O_each_has)": "Ga at 1.86 Å (4 O), In at 2.04 Å (5 O), In at 2.19 Å (6 O)", "Bader_charge_e": -1.28}]}, "other_charges'_lowest_forms,_with_electrons_at_the_conduction_edge": {"0": {"away_Å": 6.4, "over_this_start,_with_that_move_but_no_barrier_eV": {"r²SCAN": 1.63, "HSE06": 2.0, "DD-PBE0": 2.68, "HISS": 2.98, "HSE06, relaxed": 2.09}}, "−1": {"away_Å": 1.4, "over_this_start,_with_that_move_but_no_barrier_eV": {"r²SCAN": 1.29, "HSE06": 1.69, "DD-PBE0": 2.03, "HISS": 2.23, "HSE06, relaxed": 1.73}}}, "search": "64 relaxations at neighbouring places, 54 NEBs and 49 saddles, some of which may be the same", "hops": [{"hop": "the spare oxide ion moves on", "the_spare's_place_moves,_whichever_O_takes_it,_by_Å": 2.86, "saddles_on_the_way": 3, "film's_change": {"furthest_move": "O by 2.02 Å", "move_over_0.5_Å": "6 O", "bonds_broken": "3 In–O and 2 Ga–O", "bonds_made": "6 In–O and 1 Ga–O"}, "saddle": {"its_unstable_mode_moves_most": "O", "moving_O's_metals": "Ga at 1.99 Å (6 O), In at 2.05 Å (5 O), In at 2.61 Å (5 O)", "atoms_within_3.5_Å_of_the_moving_O_xyz": "O 0.00 0.00 0.00; Ga 0.93 1.72 0.35; In 1.18 -1.07 -1.30; In -1.48 -1.65 1.37; O -0.72 2.39 1.01; In -0.99 1.32 -2.23; O 2.62 0.86 -0.71; O 0.64 2.54 -1.54; O 1.33 1.31 2.41; O -1.25 -0.20 2.81; O 0.69 0.08 -3.02; O -0.08 -2.69 -1.69; In 0.89 -0.58 3.03; O -2.75 -1.77 -0.19; O 0.19 -2.48 2.45", "imaginary_wavenumber_cm⁻¹": 90}, "end": {"it_is": "an oxide ion", "its_anions": [{"atom": "O", "its_metals_(and_how_many_O_each_has)": "In at 2.04 Å (4 O), In at 2.21 Å (6 O), In at 2.31 Å (7 O), In at 2.51 Å (6 O)", "Bader_charge_e": -1.26}]}, "end_over_the_start_eV": {"r²SCAN": 0.25, "HSE06": 0.29, "DD-PBE0": 0.29, "HISS": 0.32}, "barrier_eV": {"r²SCAN": 0.54, "HSE06": 0.69, "DD-PBE0": 0.7, "HISS": 0.91}, "barrier's_range_across_methods": {"eV": 0.37, "percent_of_their_mean": 51}, "zero-point_change_eV": -0.07, "other_saddles_that_slow_it": [{"over_r²SCAN's_highest_eV": {"r²SCAN": -0.13, "HSE06": -0.19, "DD-PBE0": -0.19, "HISS": -0.25}, "imaginary_wavenumber_cm⁻¹": 71, "zero-point_change_eV": -0.05, "prefactor_THz": {"100 °C": 92.0, "250 °C": 80.0, "400 °C": 76.0}}], "rates": {"100 °C": {"prefactor_THz": 440.0, "log10_of_the_rate_per_second": {"r²SCAN": 7.3, "HSE06": 5.3, "DD-PBE0": 5.1, "HISS": 2.4}, "range_in_decades": 4.9}, "250 °C": {"prefactor_THz": 360.0, "log10_of_the_rate_per_second": {"r²SCAN": 9.2, "HSE06": 7.9, "DD-PBE0": 7.7, "HISS": 5.8}, "range_in_decades": 3.4}, "400 °C": {"prefactor_THz": 330.0, "log10_of_the_rate_per_second": {"r²SCAN": 10.3, "HSE06": 9.3, "DD-PBE0": 9.2, "HISS": 7.7}, "range_in_decades": 2.6}}, "notes": ["At the saddle, relaxing in HSE06 led to another structure, with a move of 0.6 Å, so that has no value.", "At the end, relaxing in HSE06 led to another structure, with a move of 0.8 Å, so that has no value.", "Its rates count the other saddle given too, while the barrier and the prefactor beside them are those of r²SCAN's highest alone. A height over it is from single points at both saddles, as the search left them, with spin tested only at a narrow gap."]}, {"hop": "the spare oxide ion moves on", "the_spare's_place_moves,_whichever_O_takes_it,_by_Å": 5.03, "saddles_on_the_way": 4, "film's_change": {"furthest_move": "O by 2.35 Å", "move_over_0.5_Å": "8 O, 1 In and 2 Ga", "bonds_broken": "3 In–O and 2 Ga–O", "bonds_made": "5 In–O and 2 Ga–O"}, "saddle": {"its_unstable_mode_moves_most": "O", "moving_O's_metals": "In at 2.02 Å (5 O), In at 2.11 Å (6 O)", "atoms_within_3.5_Å_of_the_moving_O_xyz": "O 0.00 0.00 0.00; In -1.57 0.90 -0.90; In -0.03 -1.82 -1.07; Ga -0.93 -1.35 2.07; Ga 1.39 1.92 -1.25; O -0.27 2.69 -0.94; O -0.35 -2.70 0.91; O -2.34 -1.40 -1.05; O 0.92 -0.97 -2.68; O 0.39 -0.44 2.95; O 2.84 0.81 -1.01; O 2.10 1.66 1.87; O 2.01 -2.58 -0.59; O -2.61 -0.78 2.00; Ga 0.59 1.70 2.89; O -1.22 2.00 2.56", "imaginary_wavenumber_cm⁻¹": 159}, "end": {"it_is": "an oxide ion", "its_anions": [{"atom": "O", "its_metals_(and_how_many_O_each_has)": "Ga at 1.89 Å (5 O), In at 2.02 Å (6 O), In at 2.08 Å (6 O)", "Bader_charge_e": -1.25}]}, "end_over_the_start_eV": {"r²SCAN": 0.31, "HSE06": 0.3, "DD-PBE0": 0.29, "HISS": 0.21, "HSE06, relaxed": 0.31}, "barrier_eV": {"r²SCAN": 0.66, "HSE06": 0.72, "DD-PBE0": 0.73, "HISS": 0.84, "HSE06, relaxed": 0.72}, "barrier's_range_across_methods": {"eV": 0.18, "percent_of_their_mean": 24}, "zero-point_change_eV": -0.03, "other_saddles_that_slow_it": [{"over_r²SCAN's_highest_eV": {"r²SCAN": -0.01, "HSE06": -0.05, "DD-PBE0": -0.06, "HISS": -0.12}, "imaginary_wavenumber_cm⁻¹": 73, "zero-point_change_eV": -0.02, "prefactor_THz": {"100 °C": 2.4, "250 °C": 2.2, "400 °C": 2.2}}, {"over_r²SCAN's_highest_eV": {"r²SCAN": -0.03, "HSE06": -0.08, "DD-PBE0": -0.09, "HISS": -0.22}, "imaginary_wavenumber_cm⁻¹": 70, "zero-point_change_eV": 0.0, "prefactor_THz": {"100 °C": 2.0, "250 °C": 2.1, "400 °C": 2.1}}], "rates": {"100 °C": {"prefactor_THz": 10.0, "log10_of_the_rate_per_second": {"r²SCAN": 3.3, "HSE06": 2.9, "DD-PBE0": 2.8, "HISS": 1.6, "HSE06, relaxed": 3.0}, "range_in_decades": 1.7}, "250 °C": {"prefactor_THz": 8.9, "log10_of_the_rate_per_second": {"r²SCAN": 5.8, "HSE06": 5.5, "DD-PBE0": 5.5, "HISS": 4.7, "HSE06, relaxed": 5.6}, "range_in_decades": 1.0}, "400 °C": {"prefactor_THz": 8.4, "log10_of_the_rate_per_second": {"r²SCAN": 7.1, "HSE06": 7.0, "DD-PBE0": 6.9, "HISS": 6.4, "HSE06, relaxed": 7.0}, "range_in_decades": 0.7}}, "notes": ["Its rates count the other saddles given too, while the barrier and the prefactor beside them are those of r²SCAN's highest alone. A height over it is from single points at both saddles, as the search left them, with spin tested only at a narrow gap. Relaxed HSE06 takes HSE06's."]}], "barriers_of_the_other_hops_that_were_found,_in_r²SCAN_at_the_lower_cutoff_eV": [0.92, 1.13, 1.48, 2.59], "notes": ["While its hops were searched, it settled 0.32 eV under the first search's lowest form, in r²SCAN, and they start from there.", "r²SCAN's search also met a minimum 0.41 eV under the start, with the defect 6.4 Å away and 21 of the atoms moved by over 0.5 Å. That may be a gain of the film's own."]}, {"charge": "0", "start": {"it_is": "a peroxide ion", "bonds": ["O–O at 1.534 Å"], "its_anions": [{"atom": "O", "its_metals_(and_how_many_O_each_has)": "In at 2.18 Å (7 O), In at 2.23 Å (7 O), In at 2.26 Å (6 O)", "Bader_charge_e": -0.77}, {"atom": "O", "its_metals_(and_how_many_O_each_has)": "In at 2.17 Å (5 O), In at 2.43 Å (7 O), In at 2.56 Å (7 O)", "Bader_charge_e": -0.69}]}, "other_charges'_lowest_forms,_with_electrons_at_the_conduction_edge": {"−1": {"away_Å": 5.3, "over_this_start,_with_that_move_but_no_barrier_eV": {"r²SCAN": -0.34, "HSE06": -0.31, "DD-PBE0": -0.65, "HISS": -0.74, "HSE06, relaxed": -0.36}}, "−2": {"away_Å": 6.4, "over_this_start,_with_that_move_but_no_barrier_eV": {"r²SCAN": -1.63, "HSE06": -2.0, "DD-PBE0": -2.68, "HISS": -2.98, "HSE06, relaxed": -2.09}}}, "search": "36 relaxations at neighbouring places, 10 NEBs and 10 saddles, some of which may be the same", "hops": [{"hop": "the O–O bond passes to another pair of O", "saddles_on_the_way": 1, "film's_change": {"furthest_move": "O by 1.03 Å", "move_over_0.5_Å": "1 O", "bonds_broken": "1 In–O"}, "saddle": {"its_unstable_mode_moves_most": "O", "bonds": ["O–O at 1.994 Å", "O–O at 1.860 Å"], "its_anions": [{"atom": "O", "its_metals_(and_how_many_O_each_has)": "In at 2.14 Å (6 O), In at 2.16 Å (7 O), In at 2.23 Å (6 O), In at 2.54 Å (6 O)", "Bader_charge_e": -1.08}, {"atom": "O", "its_metals_(and_how_many_O_each_has)": "Ga at 1.92 Å (4 O), In at 2.16 Å (5 O), In at 2.17 Å (5 O)", "Bader_charge_e": -1.03}, {"atom": "O", "its_metals_(and_how_many_O_each_has)": "In at 2.18 Å (6 O), In at 2.60 Å (7 O)", "Bader_charge_e": -0.65}], "moving_O's_metals": "In at 2.18 Å (6 O), In at 2.60 Å (7 O)", "atoms_within_3.5_Å_of_the_moving_O_xyz": "O 0.00 0.00 0.00; O -1.08 -1.01 -1.13; O 1.01 1.18 1.25; In 1.97 -0.92 0.18; Ga -1.71 0.75 -1.56; In -0.22 0.02 2.59; O -2.12 1.89 -0.19; In -0.45 2.70 0.89; O 1.27 -1.43 2.20; In -1.68 -2.44 0.38; O -1.82 -1.26 2.08; O 1.72 -1.92 -1.62; O -0.43 1.35 -2.71; O 3.19 0.61 -0.55; O 0.91 3.24 -0.60; In -0.09 -2.19 -2.67; O 0.12 -3.44 0.35", "imaginary_wavenumber_cm⁻¹": 301}, "end": {"it_is": "a peroxide ion", "bonds": ["O–O at 1.530 Å"], "its_anions": [{"atom": "O", "its_metals_(and_how_many_O_each_has)": "In at 2.21 Å (6 O), Ga at 2.30 Å (5 O)", "Bader_charge_e": -0.67}, {"atom": "O", "its_metals_(and_how_many_O_each_has)": "Ga at 2.00 Å (5 O), In at 2.21 Å (5 O), In at 2.21 Å (5 O)", "Bader_charge_e": -0.82}]}, "end_over_the_start_eV": {"r²SCAN": 0.36, "HSE06": 0.4, "DD-PBE0": 0.4, "HISS": 0.43, "HSE06, relaxed": 0.39}, "barrier_eV": {"r²SCAN": 0.59, "HSE06": 0.91, "DD-PBE0": 0.93, "HISS": 1.18, "HSE06, relaxed": 0.92}, "barrier's_range_across_methods": {"eV": 0.6, "percent_of_their_mean": 66}, "zero-point_change_eV": -0.04, "rates": {"100 °C": {"prefactor_THz": 19.0, "log10_of_the_rate_per_second": {"r²SCAN": 5.4, "HSE06": 1.0, "DD-PBE0": 0.6, "HISS": -2.7, "HSE06, relaxed": 0.8}, "range_in_decades": 8.0}, "250 °C": {"prefactor_THz": 16.0, "log10_of_the_rate_per_second": {"r²SCAN": 7.5, "HSE06": 4.4, "DD-PBE0": 4.2, "HISS": 1.8, "HSE06, relaxed": 4.3}, "range_in_decades": 5.7}, "400 °C": {"prefactor_THz": 15.0, "log10_of_the_rate_per_second": {"r²SCAN": 8.8, "HSE06": 6.4, "DD-PBE0": 6.2, "HISS": 4.3, "HSE06, relaxed": 6.3}, "range_in_decades": 4.5}}}], "barriers_of_the_other_hops_that_were_found,_in_r²SCAN_at_the_lower_cutoff_eV": [1.38, 1.63, 1.65, 2.18, 2.27], "notes": ["In r²SCAN, HSE06, DD-PBE0, HISS and relaxed HSE06, another charge's lowest form lies under the top of every hop that was found, so it may sooner change its charge in a film that has free electrons. Doing so in place may take more."]}], "note_on_the_runs": "A run of rough relaxations has up to four, with the time of all and the steps of the longest.", "run_times": ["rough r²SCAN relaxations of a search, in our DFT code, 27 runs (181 atoms): 273 to 1,916 s each on 4 vCPUs (AMD EPYC, AMD EPYC 9755, Intel Xeon).", "rough r²SCAN bands, with their saddles and descents, in our DFT code, 64 runs (181 atoms): 285 to 3,732 s each on 4 vCPUs (AMD EPYC, AMD EPYC 9755, Intel Xeon).", "r²SCAN saddle search and single point, in our DFT code, 3 runs (181 atoms): 303 to 387 s each on 8 vCPUs (AMD EPYC).", "single points in HSE06, DD-PBE0, HISS, with the search for lower states, in our DFT code, 6 runs (181 atoms): 40 to 61 s each on one H100.", "HSE06 saddle search and single point, in our DFT code, 3 runs (181 atoms): 31 to 83 s each on one H100.", "r²SCAN relaxation and single point, in our DFT code, 3 runs (181 atoms): 188 to 269 s each on 8 vCPUs (AMD EPYC, AMD EPYC 9755).", "HSE06 relaxation and single point, in our DFT code, 3 runs (181 atoms): 23 to 24 s each on one H100.", "the whole cell's rough r²SCAN force constants, by finite differences, in our DFT code, 8 runs (181 atoms): 199 to 322 s each on one H100.", "single points in r²SCAN, HSE06, DD-PBE0, HISS, with the search for lower states, in our DFT code, 5 runs (181 atoms): 41 to 56 s each on one H100."]}